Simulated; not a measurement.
{"series": "Adsorption of oxidants on bare C54-TiSi₂(001)", "what_changes": "the oxidant", "about": "These values are gathered from the members' own records, and the series may have further members that aren't given here. A pair of members is compared in the methods that have both. The methods disagree on it if two put it in opposite orders, each by more than any stated margin, and it's otherwise too close to tell if one is within that margin. Signs are counted likewise. A percentage is null where the mean size is within the margin. Agreement between methods doesn't show that they're right.", "quantities": [{"quantity": "adsorption energy, in eV", "methods_and_checks": ["Plane-wave PAW DFT, with one adsorbate in a periodic slab's cell. A learned potential proposed the poses, r²SCAN+rVV10 relaxed the best, and the other functionals took its lowest structure, which they relaxed again on metals and left as it was elsewhere, so another form may be lower in them. Each value is for the lowest structure found in which the adsorbate stays whole, counted from the clean slab and the free adsorbate, and is negative for binding. A member that reacted in every start, or in effect in its lowest structure, is missing. Reactions weren't searched for and no barrier was calculated, so a member with no remark on a lower product may be only metastable too. Members can also differ in their cell, as each one's coverage shows, and unlike surfaces in their slab's thickness and in how fully they're ended."], "members": [{"member": "H2O", "note": "0.6 per nm²; O bonded to the surface's Ti at 2.20 Å; counted from a metastable form of the clean slab; its class is unchecked against measurements", "r²SCAN+rVV10": -1.03, "rev-vdW-DF2": -0.93, "optB88-vdW": -0.97, "RPBE": -0.56}, {"member": "H2O2", "note": "0.6 per nm²; O bonded to the surface's Ti at 2.14 Å; counted from a metastable form of the clean slab; the search also met a lower product of a reaction, at -6.66 eV in r²SCAN+rVV10; its class is unchecked against measurements; its own record has a doubt", "r²SCAN+rVV10": -1.18}, {"member": "O2", "note": "0.6 per nm²; O bonded to the surface's Ti at 1.89 Å; counted from a metastable form of the clean slab; the search also met a lower product of a reaction, at -8.28 eV in r²SCAN+rVV10; its class is unchecked against measurements", "r²SCAN+rVV10": -3.55, "rev-vdW-DF2": -3.61, "optB88-vdW": -3.67, "RPBE": -2.94}, {"member": "N2O", "note": "0.6 per nm²; O bonded to the surface's Ti at 1.92 Å; counted from a metastable form of the clean slab; the search also met a lower product of a reaction, at -5.30 eV in r²SCAN+rVV10; its class is unchecked against measurements", "r²SCAN+rVV10": -2.89, "rev-vdW-DF2": -2.75, "optB88-vdW": -2.92}], "agreement": {"margin": 0.05, "all methods": {"on_each_member's_sign": {"agree": 3, "disagree": 0}, "on_each_pair's_order": {"agree": 3, "disagree": 0}}, "rev-vdW-DF2 against r²SCAN+rVV10": {"on_each_member's_sign": {"agree": 3, "disagree": 0}, "on_each_pair's_order": {"agree": 3, "disagree": 0}, "mean_difference": 0.06, "mean_absolute_difference_as_percent_of_the_mean_size": 4.0, "mean_absolute_difference_in_changes_between_members_as_percent_of_their_mean_size": 7.9}, "optB88-vdW against r²SCAN+rVV10": {"on_each_member's_sign": {"agree": 3, "disagree": 0}, "on_each_pair's_order": {"agree": 3, "disagree": 0}, "mean_difference": -0.03, "mean_absolute_difference_as_percent_of_the_mean_size": 2.8, "mean_absolute_difference_in_changes_between_members_as_percent_of_their_mean_size": 7.1}, "RPBE against r²SCAN+rVV10": {"on_each_member's_sign": {"agree": 2, "disagree": 0}, "on_each_pair's_order": {"agree": 1, "disagree": 0}, "mean_difference": 0.54, "mean_absolute_difference_as_percent_of_the_mean_size": 23.6, "mean_absolute_difference_in_changes_between_members_as_percent_of_their_mean_size": 5.6}}}]}